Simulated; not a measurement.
{"formula": "BaBi15Ti12O48", "space_group": "P1", "property": "effective masses", "method": {"name": "r²SCAN without spin–orbit coupling or phonons, as the bare bands' conductivity masses, averaged over each edge's carriers at 300 K", "program": "The DFT code and BoltzTraP2 26.3.1"}, "notes": ["A carrier's mass is the harmonic mean over directions.", "The distance to the next band is the least at one k-point, among the states within 0.1 eV of the edge.", "The moments are held in their order, which a real crystal may have lost at 300 K. Another order, even of nearly the same energy, can halve or double a heavy mass.", "Values are capped at 50 mₑ. A heavier mass is only rough, and the interpolation's noise can make it far too light.", "The calculated cell is nearly 4 copies of a smaller one. That folds the bands, so the next band can be the same one, brought from another wavevector.", "The remaining notes are on the crystal's structure and ground state.", "r²SCAN can choose the wrong magnetic order, or give one to a crystal that really has none."], "caution": "Some of these results are doubtful; see the notes after them.", "values": {"electron_mass_mₑ": 24, "electron_masses_by_direction_mₑ": {"along a": 8.3, "along b": "over 50", "normal to the ab plane": "over 50"}, "electron_density_of_states_mass_mₑ": 5.0, "effective_density_of_conduction_states_at_300_K_per_cm3": 2.8e+20, "distance_to_the_next_conduction_band_of_its_spin_eV": 2.34, "hole_mass_mₑ": 3.0, "hole_masses_by_direction_mₑ": {"at 2° from the normal to the ac plane": 1.3, "at 2° from a": 4.1, "normal to the ab plane": "over 50"}, "hole_density_of_states_mass_mₑ": 2.9, "effective_density_of_valence_states_at_300_K_per_cm3": 1.2e+20, "distance_to_the_next_valence_band_of_its_spin_eV": 0.02}, "structure": {"cell": {"a": 5.438, "b": 10.777, "c": 17.06, "alpha": 90.11, "beta": 80.94, "gamma": 89.98}, "sites": [["Ba", "1a", -0.0078, -0.0015, 0.0014], ["Bi", "1a", 0.088, 0.0048, 0.7449], ["Bi", "1a", 0.1002, 0.5088, 0.7423], ["Bi", "1a", 0.2031, 0.0143, 0.4614], ["Bi", "1a", 0.2086, 0.5132, 0.4608], ["Bi", "1a", 0.2955, 0.2599, 0.3078], ["Bi", "1a", 0.2938, 0.7606, 0.3098], ["Bi", "1a", 0.4439, 0.7427, 0.0196], ["Bi", "1a", 0.4472, 0.2393, 0.0188], ["Bi", "1a", 0.5956, 0.2483, 0.7453], ["Bi", "1a", 0.5959, 0.7547, 0.746], ["Bi", "1a", 0.7037, 0.741, 0.4619], ["Bi", "1a", 0.7081, 0.2426, 0.46], ["Bi", "1a", 0.7934, 0.9942, 0.3097], ["Bi", "1a", 0.7967, 0.4943, 0.3083], ["Bi", "1a", 0.9464, 0.508, 0.0154], ["Ti", "1a", 0.0738, 0.2593, 0.8742], ["Ti", "1a", 0.0746, 0.7549, 0.8669], ["Ti", "1a", 0.2035, 0.2546, 0.6198], ["Ti", "1a", 0.2003, 0.7584, 0.6218], ["Ti", "1a", 0.4268, 0.4976, 0.1384], ["Ti", "1a", 0.4311, 0.9994, 0.1422], ["Ti", "1a", 0.5652, 0.0018, 0.8711], ["Ti", "1a", 0.5806, 0.4959, 0.8696], ["Ti", "1a", 0.6951, 0.0013, 0.6217], ["Ti", "1a", 0.707, 0.4966, 0.6214], ["Ti", "1a", 0.9207, 0.759, 0.1421], ["Ti", "1a", 0.9216, 0.2512, 0.1384], ["O", "1a", 0.0145, 0.9025, 0.6226], ["O", "1a", 0.0272, 0.4061, 0.6225], ["O", "1a", 0.0262, 0.1314, 0.3806], ["O", "1a", 0.0244, 0.8821, 0.3823], ["O", "1a", 0.0281, 0.6309, 0.3815], ["O", "1a", 0.0256, 0.3815, 0.3806], ["O", "1a", 0.0628, 0.7233, 0.9785], ["O", "1a", 0.0653, 0.2379, 0.9837], ["O", "1a", 0.1779, 0.3003, 0.753], ["O", "1a", 0.1831, 0.7912, 0.7488], ["O", "1a", 0.197, 0.8753, 0.1094], ["O", "1a", 0.202, 0.3805, 0.1043], ["O", "1a", 0.2076, 0.1356, 0.1159], ["O", "1a", 0.2149, 0.6334, 0.1126], ["O", "1a", 0.2639, 0.2228, 0.5155], ["O", "1a", 0.2688, 0.7176, 0.5178], ["O", "1a", 0.3257, 0.1125, 0.8451], ["O", "1a", 0.3367, 0.6051, 0.8389], ["O", "1a", 0.386, 0.8533, 0.8762], ["O", "1a", 0.3749, 0.9889, 0.2447], ["O", "1a", 0.3818, 0.4851, 0.2407], ["O", "1a", 0.4028, 0.3529, 0.8788], ["O", "1a", 0.423, 0.1132, 0.6538], ["O", "1a", 0.4263, 0.6063, 0.6585], ["O", "1a", 0.5237, 0.3503, 0.6243], ["O", "1a", 0.5184, 0.8507, 0.6219], ["O", "1a", 0.5072, 0.033, 0.9799], ["O", "1a", 0.5269, 0.1242, 0.3809], ["O", "1a", 0.5275, 0.6233, 0.3812], ["O", "1a", 0.5238, 0.8732, 0.3825], ["O", "1a", 0.5258, 0.3735, 0.3802], ["O", "1a", 0.5561, 0.5407, 0.9798], ["O", "1a", 0.6751, 0.9716, 0.7486], ["O", "1a", 0.6972, 0.4599, 0.7513], ["O", "1a", 0.6864, 0.8733, 0.1135], ["O", "1a", 0.69, 0.1286, 0.1194], ["O", "1a", 0.7046, 0.3804, 0.1014], ["O", "1a", 0.7154, 0.6221, 0.1119], ["O", "1a", 0.7641, 0.535, 0.5177], ["O", "1a", 0.7666, 0.0371, 0.5171], ["O", "1a", 0.8331, 0.1447, 0.8526], ["O", "1a", 0.8433, 0.6398, 0.8404], ["O", "1a", 0.8776, 0.8934, 0.8735], ["O", "1a", 0.8786, 0.7647, 0.2447], ["O", "1a", 0.8945, 0.4056, 0.8841], ["O", "1a", 0.8799, 0.2704, 0.2407], ["O", "1a", 0.9293, 0.1464, 0.6541], ["O", "1a", 0.9316, 0.6417, 0.6566]], "relaxed_in": "r²SCAN", "starting_structure": "a guess, made by putting other elements into another crystal's structure, and relaxing or resizing it with learned potentials"}, "ground_state": {"method": "r²SCAN", "program": "dft", "energy_above_hull_meV_per_atom": 11, "magnetic_order": "antiferromagnetic", "kind_of_order_is_decided_in_this_method": false}, "notes_on_the_results": {"notes": ["Electrons: 8.33 mₑ along a, 200 along b and over 84000 normal to the ab plane, with a harmonic mean of 24.0. Their density-of-states mass, with all bands and valleys, is 5.05 mₑ. At the edge's own wavevector, the next band of its spin lies 2.43 eV higher. Among the states within 0.1 eV of the edge, that vertical distance falls to about 2.34 eV.", "Holes: 1.32 mₑ at 2° from the normal to the ac plane, 4.07 at 2° from a and over 1100 normal to the ab plane, with a harmonic mean of 2.99. Their density-of-states mass, with all bands and valleys, is 2.85 mₑ. At the edge's own wavevector, the next band of its spin lies 0.20 eV lower. Among the states within 0.1 eV of the edge, that vertical distance falls to about 0.02 eV.", "The gap of these bands, 0.22 eV, is well under HSE06's, 0.82, so their edges may be other states than the real ones, or have other shapes.", "The remaining notes are on the crystal's structure and ground state.", "The magnetic order is undecided, since the lowest states are too close to rank with confidence.", "The gap depends on the order: in r²SCAN and on the same k-points, another state, with a net moment of 1.0 μB per formula unit, has a gap that is 0.08 eV narrower.", "The ground state's band edges weren't searched for again with spin–orbit coupling, so its gap with that may be too wide.", "In r²SCAN, a gap as narrow as this crystal's is often half the real one, or less."], "on_the_method": {"known_error": "We have no test on magnets or on bands as narrow as its electrons', whose masses depend strongly on the functional, and whose real carriers often hop as small polarons."}}, "run_times": {"this_property": ["r²SCAN single point with band energies, 18 runs (152 atoms, 21 k-points, spin-polarised): from 4.7 min (bands at 2 k-points) to 61 min (bands at 80 k-points) on 16 vCPUs, summing to 9.7 h.", "BoltzTraP2, band interpolation and Boltzmann transport (152 atoms, 20 bands, 578 irreducible k-points): 10 s on 4 vCPUs (AMD EPYC).", "Together these used 155 vCPU-hours."]}}